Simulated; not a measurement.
{"formula": "Y3SbO3", "space_group": "C2/m", "property": "Seebeck coefficient against doping and temperature", "of": {"carriers": "electrons"}, "method": {"name": "Boltzmann equation at a constant relaxation time, on HSE06's bands with spin–orbit coupling, as our own script fitted them to its levels and r²SCAN's", "program": "The DFT code and BoltzTraP2 26.3.1", "known_error": "In our tests on 16 doped crystals with gaps under 1 eV in r²SCAN, it missed 66 measured coefficients by 20 μV/K in the median, and nine in ten by under 70. Our checks add no k-points between the lines that a note describes, so a value can occasionally be off by several times what they show, above all where many bands cross near an edge, as in a supercell."}, "notes": ["Each mass is that of one parabolic band with as many electrons and the same conductivity or Seebeck coefficient. Those are of the electrons alone, and count the undoped crystal's own among them.", "While one sign of carrier conducts, the coefficient depends on how the relaxation time changes with energy, and not on its length. The second set of values has scattering in proportion to the density of states, which in doped crystals missed measurements by more, nearly always falling short, and sometimes had the wrong sign.", "The highest power factor is sought among the dopings of 10¹⁷ to 10²¹ per cm³ that give the coefficient the carriers' own sign, and leave the Fermi level within 0.5 eV of the gap.", "Doping only moves the Fermi level in the static crystal's bands, which is crude at 10²¹ per cm³. Phonon drag and polarons are left out, and whether the crystal can be so doped or so heated isn't calculated."], "caution": "Some of these results are doubtful; see the notes after them.", "values": {"net_doping_per_cm3": [1e+18, 1e+19, 1e+20, 1e+21], "seebeck_coefficient_microvolt_per_K": {"300 K": [-716, -517, -318, -116], "600 K": [-732, -557, -358, -154], "900 K": [428, -409, -378, -176]}, "seebeck_coefficient_with_scattering_by_density_of_states_microvolt_per_K": {"300 K": [-750, -551, -354, -169], "600 K": [-696, -615, -417, -212], "900 K": [567, -167, -419, -215]}, "seebeck_coefficient_by_axis_microvolt_per_K": {"best conducting": {"300 K": [-691, -492, -293, -151], "600 K": [-740, -588, -389, -180], "900 K": [520, -327, -397, -192]}, "second": {"300 K": [-754, -556, -357, -80], "600 K": [-717, -520, -321, -113], "900 K": [-301, -528, -345, -145]}, "third": {"300 K": [-708, -510, -312, -116], "600 K": [-750, -556, -357, -152], "900 K": [-271, -560, -384, -180]}}, "conductivity_over_relaxation_time_1e18_per_ohm_m_s": {"300 K": [0.008, 0.08, 0.8, 7.6], "600 K": [0.0076, 0.075, 0.75, 7.3], "900 K": [0.073, 0.085, 0.74, 7.3]}, "conductivity_over_relaxation_time_by_axis_1e18_per_ohm_m_s": {"best conducting": {"300 K": [0.013, 0.13, 1.3, 10], "600 K": [0.011, 0.11, 1.1, 12], "900 K": [0.19, 0.15, 1.2, 13]}, "second": {"300 K": [0.0089, 0.089, 0.9, 10], "600 K": [0.0095, 0.094, 0.93, 7.7], "900 K": [0.019, 0.08, 0.77, 6.7]}, "third": {"300 K": [0.0023, 0.023, 0.22, 2.0], "600 K": [0.0021, 0.021, 0.21, 2.0], "900 K": [0.0054, 0.021, 0.2, 2.0]}}, "undoped_seebeck_coefficient_microvolt_per_K": {"600 K": 740, "900 K": 522}, "undoped_seebeck_coefficient_with_scattering_by_density_of_states_microvolt_per_K": {"600 K": 830, "900 K": 576}, "undoped_seebeck_coefficient_by_axis_microvolt_per_K": {"best conducting": {"600 K": 813, "900 K": 570}, "second": {"600 K": -22, "900 K": -59}, "third": {"600 K": 44, "900 K": null}}, "undoped_conductivity_over_relaxation_time_1e18_per_ohm_m_s": {"600 K": 0.0031, "900 K": 0.1}, "undoped_conductivity_over_relaxation_time_by_axis_1e18_per_ohm_m_s": {"best conducting": {"600 K": 0.0084, "900 K": 0.28}, "second": {"600 K": 0.00065, "900 K": 0.018}, "third": {"600 K": 0.00017, "900 K": null}}, "undoped_carriers_of_each_sign_per_cm3": {"600 K": 3.3e+16, "900 K": 1.1e+18}, "fermi_level_above_the_conduction_band_bottom_eV": {"300 K": [-0.16, -0.1, -0.04, 0.04], "600 K": [-0.36, -0.24, -0.12, 0.02], "900 K": [-0.52, -0.39, -0.21, 0.0]}, "conductivity_mass_in_electron_masses": {"300 K": [3.5, 3.5, 3.5, 3.7], "600 K": [3.7, 3.7, 3.8, 3.9], "900 K": [3.8, 3.8, 3.8, 3.9]}, "seebeck_mass_in_electron_masses": {"300 K": [5.6, 5.6, 5.5, 4.3], "600 K": [3.8, 3.8, 3.7, 3.2], "900 K": [3.0, 3.0, 3.0, 2.6]}, "highest_power_factor_over_relaxation_time_1e10_W_per_m_K2_s": {"300 K": 12, "600 K": 18, "900 K": 23}, "doping_at_that_power_factor_per_cm3": {"300 K": 5e+20, "600 K": 7e+20, "900 K": 9e+20}, "seebeck_coefficient_at_that_power_factor_microvolt_per_K": {"300 K": -181, "600 K": -185, "900 K": -183}, "gap_of_these_bands_eV": 0.95}, "structure": {"cell": {"a": 13.067, "b": 3.856, "c": 11.702, "beta": 118.43}, "sites": [["Y", "4i", 0.1204, 0, 0.4419], ["Y", "4i", 0.1285, 0, 0.9009], ["Y", "4i", 0.3431, 0, 0.793], ["Sb", "4i", 0.3813, 0, 0.3189], ["O", "4i", 0.0629, 0, 0.1924], ["O", "4i", 0.3108, 0, 0.5913], ["O", "4i", 0.3363, 0, 0.9851]], "relaxed_in": "r²SCAN", "starting_structure": "a guess, made by putting other elements into another crystal's structure, and relaxing or resizing it with learned potentials"}, "ground_state": {"method": "r²SCAN", "program": "dft", "energy_above_hull_meV_per_atom": 39, "magnetic_order": "none"}, "notes_on_the_results": {"notes": ["The bands are r²SCAN's, corrected by a fit to HSE06's own levels at 41 k-points. Near the edges the fit misses a point that is left out of it by about 2 meV, on average.", "The bands have a gap of 0.95 eV, against a gap of 0.70 eV in r²SCAN with spin–orbit coupling. HSE06 was made self-consistent on a thin k-mesh, which can widen a narrow gap by about 0.05 eV.", "Within 0.3 eV of their bottom, the conduction bands have minima at the zone-boundary point k = (0.5, 0.5, −0.5) (one valley). Here k is in the reciprocal axes of the conventional cell. Valleys with a barrier of under 15 meV between them count as one. Where two bands cross, the interpolation can make the crossing look like a valley.", "The sums count the calculated bands' states within 1.2 eV of the band edges, with BoltzTraP2's limit on the Fermi function's argument (fd._FD_XMAX) set to 60. For the second set, our script finds the mean squared velocity at each energy in bins of 0.005 meV, on up to eight randomly shifted k-meshes.", "BoltzTraP2 interpolated the bands from 1,590 k-points that symmetry leaves distinct, and misses further points near the edges by about 1 meV. The crystal's lattice planes lie up to 10.3 Å apart, so each k-point near a band edge was put on a line of 16 across the zone, at right angles to those planes. As a check, the sums were repeated with lines of half as many, and with a Fourier series that is smoother from one line to the next, each time with other random shifts. That changes the given tables of Seebeck coefficients and conductivities by 2% or less, with a coefficient's size taken as at least 86 μV/K and at most 500. The values along an axis are null wherever it conducts under 2% as well as the best, since the fit's errors of a few meV can exceed the bands' own dispersion along it.", "The undoped crystal's own electrons and holes change the coefficient by 10 μV/K or more up to 10¹⁸ per cm³ at 600 K and up to 10¹⁹ at 900 K, and the second set's often at heavier doping and lower temperature too. Those values, of which some even have their sign reversed, hang on the gap, and on giving electrons and holes the same relaxation time.", "The undoped values hang on the gap, and the coefficient above all on the assumption that electrons and holes have the same relaxation time. At 600 K they hold only for a perfect crystal, since a real one's defects can outnumber so few carriers. At 300 K so few carriers cross the gap that they aren't given.", "The values without an axis are for grains of all orientations side by side. In so low a symmetry the axes are the conductivity's principal ones, which are found anew at each doping and temperature. It can conduct under 5% as well along the third as it does at best, so the coefficient there is of little use, and a few carriers of the other sign can set it.", "The remaining notes are on the crystal's structure and ground state.", "At its size, the gap in r²SCAN is typically 20 to 40% too narrow, by our tests, and can be under half the real one."]}, "run_times": {"this_property": ["r²SCAN+SOC single point with band energies, 9 runs (14 atoms, 80 k-points): from 21 s (bands at 8 k-points) to 86 s (bands at 81 k-points) on 16 vCPUs (Intel Xeon), summing to 7.3 min.", "Gaussian-process model of a hybrid's correction to the bands, 3 runs: 2 s each on 4 vCPUs (AMD EPYC), summing to 6 s.", "HSE06+SOC single point with band energies, 3 runs (14 atoms, 24 k-points, light settings): from 2.8 min (bands at 9 k-points) to 4.2 min (bands at 12 k-points) on 16 vCPUs (Intel Xeon), summing to 10 min.", "r²SCAN+SOC single point with band energies, 11 runs (14 atoms, 80 k-points): from 36 s to 2.6 min (both of those: bands at 103 k-points) on 16 vCPUs (Intel Xeon), summing to 14 min.", "BoltzTraP2, band interpolation and Boltzmann transport, 3 runs (14 atoms): from 20 s (7 bands, 804 irreducible k-points) to 27 s (8 bands, 1,590 irreducible k-points) on 4 vCPUs (AMD EPYC), summing to 72 s.", "BoltzTraP2, band interpolation and search for valleys (14 atoms, 8 bands, 464 irreducible k-points): 7 s on 4 vCPUs (AMD EPYC).", "Together these used 8.6 vCPU-hours."]}}